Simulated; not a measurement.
{"what": "One Ar atom of 25 eV hits β-Si₃N₄(0001) with 6.0 NH₂ and 6.0 NH per nm², after 4.0 exchanges per nm² of NH₂ for Cl, along the normal, as an ion from a plasma would", "aimed_at": "a point 0.1 Å from the highest Si atom", "series": "Other records change one of the energy, the projectile, the angle, the aim and the surface.", "method": "Born–Oppenheimer dynamics on r²SCAN forces from plane-wave PAW DFT in VASP, at a cutoff of 400 eV, with the PAW files Si_GW, N_GW_new, H_GW, Cl_h and Ar_GW, the Γ point, Gaussian smearing of 0.08 eV and no dipole correction. Our script moved the atoms by velocity Verlet, with a varying time step. The slab was relaxed in r²SCAN, to forces of 0.04 eV/Å, and starts at rest, with no thermal or zero-point motion. The Ar arrives as a neutral atom with 25 eV far from the surface, and stands for an ion that has been neutralised on its way in. The atoms at the slab's back are on weak springs, with friction and a mass of at least 16 daltons, so that they take up the shock as a deep solid would. Atoms over 4.9 Å to the side of the first contact have a weaker friction, which takes up what would have spread sideways, unless the projectile has touched them or they're off their sites. Spin-polarised states are tried as atoms come loose. They're also tried every 70 steps while a bond is broken. If a trial's state is lower, and the atom or group that gains the moment is loose, that gets the difference back as motion, having been pulled back by too high a state. Otherwise the difference is lost. Whatever comes clear of the slab is taken out of the cell, and its energy is corrected for the rest of its way by calculating it and the slab apart. The run ends 60 fs after the last atom had 1 eV or was on its way out, or at a limit of time or steps. It goes on for up to 510 fs after the hardest collision while a halogen, or a projectile heavier than He, is driven in and most of the energy is potential, since it may then rebound. If a bond has changed, an atom other than H is over 2 Å from its place, or the slab has gained or lost an atom, it's then relaxed with its back held, which is a sudden quench.", "surface": "The slab was cut from the bulk crystal, with five atomic planes. Its lowest layers are held at the bulk's places, and their cut bonds are capped with H. Its top was annealed with the learned potential PET-MAD-S 1.6, and r²SCAN+rVV10 then chose among several forms. The crystal's own narrow channels run straight through the slab, to its held back. The modified layer is the lowest of 7,481 structures that a search on learned potentials tried, of which r²SCAN+rVV10 in our DFT code relaxed and ranked the best. It needn't be the form that a plasma leaves. The cell is Si₄₅Cl₆N₆₃H₃₃, over 150 Å², and 9.3 Å thick. Here only 60 atoms count as its back, and the rest are free. Before the impact, as judged by distance, 6 of the cell's 6 Cl atoms are already bonded to the host (as 6 SiCl).", "known_errors": "This is one trajectory, and no yield or mean. The first collision changes smoothly with the aim and the energy, but what leaves and what damage stays can change wholly with a shift of a few tenths of an Å, as a real surface's vibrations would bring. The surface is undamaged, where one under a plasma is soon disordered. The electrons stay in their ground state, so an ion's neutralisation energy and any heating of the electrons are left out. Along the part of its path that lies no more than 1 Å outside the slab, Lindhard and Scharff's formula puts the projectile's loss to them at 1.0 eV (4% of its energy), which is only a rough guide for so slow an atom, and ignores the slab's gap, which should lessen it. The usual cells' sizes and frictions were tested with the learned potential NEP89 and a ZBL repulsion, on 780 impacts of Ar at 25 to 75 eV on 13 surfaces, against cells of about 800 to 1,500 atoms, which for the amorphous ones were wider but no deeper. The projectile's fate was the same in 97%, and the energy that it kept differed by a mean 0.4% of the impact's. Where either cell lost an atom off its top, both lost as many in about 70%. The counts of broken bonds differed by 28% of their mean. This sort of impact hasn't been checked against measurements.", "doubts": ["Some of these results are doubtful; see the notes after them."], "depths": "Depths count down from the host's top, which is the highest atom of its own elements in the slab at rest, outside any loose molecule, and are negative above that. Bonds are judged by distance.", "first_atoms_near_the_line_of_flight_in_r²SCAN": [{"atom": "H", "depth_Å": -0.81, "off_the_line_by_Å": 0.53, "bonded_to": "1 N", "its_shortest_bond_Å": 1.02, "Bader_charge_e": 0.49}, {"atom": "N", "depth_Å": 0.0, "off_the_line_by_Å": 0.93, "bonded_to": "1 Si and 2 H", "its_shortest_bond_Å": 1.01, "Bader_charge_e": -1.74}, {"atom": "H", "depth_Å": -0.25, "off_the_line_by_Å": 1.7, "bonded_to": "1 N", "its_shortest_bond_Å": 1.01, "Bader_charge_e": 0.51}, {"atom": "Si", "depth_Å": 1.43, "off_the_line_by_Å": 0.1, "bonded_to": "4 N", "its_shortest_bond_Å": 1.7, "Bader_charge_e": 3.09}], "outcome_in_r²SCAN": "The Ar is reflected, and keeps 4.73 eV (18.9% of its energy). Nothing else leaves within 254 fs. No bond is left broken or new.", "the_trajectory_in_r²SCAN": {"fs": 254, "steps": 340, "the_projectile's_greatest_depth_Å": 0.15, "its_closest_approaches_Å": {"Cl": 2.56, "H": 1.49, "N": 1.92, "Si": 1.91}, "what_came_clear": [{"what": "Ar", "through": "the top", "clear_after_fs": 155, "kinetic_energy_far_away_eV": 4.73, "degrees_from_the_normal": 21, "turned_by_degrees": 159, "cost_of_the_rest_of_its_way_when_taken_out_eV": 0.02}], "greatest_kinetic_energy_of_one_of_the_slab's_atoms_eV": {"Si": {"in_the_trajectory": 1.47, "from_a_head-on_collision_of_two_free_atoms": 24.24}, "N": {"in_the_trajectory": 6.07, "from_a_head-on_collision_of_two_free_atoms": 19.22}, "H": {"in_the_trajectory": 2.16, "from_a_head-on_collision_of_two_free_atoms": 2.4}, "Cl": {"in_the_trajectory": 0.63, "from_a_head-on_collision_of_two_free_atoms": 24.91}}, "where_the_energy_is_at_the_end_eV": {"the_motion_of_all_that_left": 4.73, "the_motion_of_all_that_stayed": 6.18, "potential_energy": 5.58, "taken_up_by_friction": 9.0, "lost_by_the_total's_error": -0.49}, "some_steps": {"columns": ["fs", "the projectile's depth, Å", "its kinetic energy, eV", "its nearest atom, Å", "the slab's kinetic energy, eV", "the potential energy, eV"], "rows": [[1.2, -3.73, 25.01, "H 2.97", 0.0, -0.01], [7.1, -3.08, 24.95, "H 2.33", 0.0, 0.04], [13.0, -2.43, 24.18, "H 1.75", 0.03, 0.78], [18.9, -1.81, 20.24, "H 1.49", 1.11, 3.63], [24.8, -1.28, 14.34, "N 1.92", 4.3, 6.33], [26.3, -1.16, 13.12, "H 1.89", 5.3, 6.55], [35.0, -0.57, 9.08, "Si 2.17", 8.86, 7.02], [46.2, -0.02, 3.48, "Si 1.91", 6.58, 14.9], [92.8, -0.65, 2.81, "H 1.86", 8.79, 12.18], [107.6, -1.23, 4.14, "N 2.58", 8.91, 9.99], [120.8, -1.8, 4.61, "H 2.79", 9.36, 8.48], [146.6, -2.95, 4.75, "N 3.82", 8.01, 8.59], [187.0, null, null, null, 7.7, 6.87], [227.6, null, null, null, 6.0, 6.72]]}}, "the_hardest_collision": {"about": "The step with the greatest force on the projectile, before anything had left. Its potential energy counts from the slab at rest and the projectile far away, and is a single point in each method on r²SCAN's structures.", "fs": 24.8, "depth_Å": -1.28, "nearest_atom": "N", "distance_Å": 1.92, "r²SCAN_force_eV_per_Å": 14.6, "the_projectile's_kinetic_energy_eV": 14.34, "potential_energy_eV": {"r²SCAN": 6.33, "r²SCAN+rVV10": 6.19, "PBEsol": 5.87, "RPBE": 6.69}, "the_methods'_spread": "0.82 eV, which is 3% of the impact's energy"}, "starting_structure": {"about": "36 atoms at and beneath the first contact, relaxed in r²SCAN. All places are in Cartesian Å, with x and y from the aim, and z from the host's top. The line of flight crosses x = y = 0 at z = -1.43.", "cell": [[-6.579, 11.395, 0.0], [-6.579, -11.395, 0.0], [0.0, 0.0, 23.3]], "r²SCAN_gap_on_these_k-points_eV": 4.72, "atoms": ["H 0.50 -0.18 0.81", "Cl -1.48 2.93 0.36", "Cl 2.78 2.67 0.36", "Cl -3.83 -1.11 0.36", "Cl -1.49 -4.63 0.35", "H 0.06 -1.70 0.25", "H 4.55 -0.14 0.25", "N 0.47 -0.80 0.00", "N 5.12 -0.93 0.00", "H -2.24 0.44 -0.67", "H 1.00 4.54 -0.67", "H -3.62 3.54 -0.67", "H 2.60 -0.39 -0.78", "H 1.25 -3.26 -0.78", "N 0.57 1.56 -1.35", "Si -0.09 -0.03 -1.43", "Si 2.26 1.78 -1.46", "Si -0.46 2.92 -1.46", "Si -0.45 -4.64 -1.46", "Si -4.35 -1.99 -1.46", "N 2.96 0.24 -1.50", "N 0.52 -3.26 -1.50", "N 0.52 4.29 -1.53", "N -1.78 0.17 -1.54", "N 2.75 -2.21 -2.80", "N -3.82 1.59 -2.81", "N 2.78 2.60 -2.89", "Si 1.04 -2.40 -2.90", "Si -2.79 0.20 -2.90", "N -1.42 2.97 -2.90", "Si 3.45 -0.63 -2.90", "N -3.83 -1.19 -2.90", "N 0.34 -0.83 -2.91", "N 0.56 1.59 -4.34", "Si -0.12 0.00 -4.35", "N -1.85 0.17 -4.35"]}, "notes_on_the_results": {"doubts": ["The total energy rose by up to 0.50 eV (2% of the impact's energy)."]}, "run_times": ["r²SCAN relaxation in VASP (147 atoms): 923 s on 32 vCPUs (AMD EPYC).", "single points of a free atom or molecule in VASP, in several spin states (r²SCAN) (1 atoms): 32 s on 16 vCPUs (AMD EPYC).", "a leg of a r²SCAN trajectory in VASP, 2 runs (148 atoms): 2,483 to 7,241 s each on 32 vCPUs (AMD EPYC).", "single points in VASP (r²SCAN, r²SCAN+rVV10, PBEsol, RPBE), 2 runs (147 to 148 atoms): 224 to 409 s each on 32 vCPUs (AMD EPYC).", "single points of a free atom or molecule in VASP, in several spin states (r²SCAN, r²SCAN+rVV10, PBEsol, RPBE) (1 atoms): 54 s on 16 vCPUs (AMD EPYC).", "r²SCAN single point in VASP, with Bader's charges by critic2 (147 atoms): 167 s on 32 vCPUs (AMD EPYC)."]}